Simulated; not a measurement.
{"formula": "NiGaCr4S8", "space_group": "F-43m", "property": "surface energy and band edges", "of": {"face": "(1 1 1)", "terminations": ["Ga, with 4 S at 0.77 Å beneath it as cut", "Cr, with Ni at 0.62 Å beneath it as cut"]}, "method": {"name": "r²SCAN on a slab, with HSE06 for the band edges that are marked so", "program": "dft"}, "notes": ["The cut breaks 7.1 Cr–S (2.43 to 2.46 Å), 2.4 Ga–S (2.30 Å) and 2.4 Ni–S (2.23 Å) bonds per nm², for the two new faces together.", "The slab's two sides differ, so its energy and stress are their means, and any pair of numbers is in the order of the terminations.", "The slab is bare and stoichiometric. A learned potential (PET-OMat) chose its cut and starting positions, from which r²SCAN relaxed it, with its middle held.", "The remaining notes are on the crystal's structure and ground state.", "r²SCAN's large moments can open a gap in a chalcogenide or pnictide of Fe, Co or Ni that is really a metal, as FeSe is, though a real gap may also be over twice as wide.", "r²SCAN can choose the wrong magnetic order, or give one to a crystal that really has none."], "caution": "Some of these results are doubtful; see the notes after them.", "structure": {"cell": {"a": 9.891}, "sites": [["Ni", "4a", 0, 0, 0], ["Ga", "4c", 0.25, 0.25, 0.25], ["Cr", "16e", 0.6306, 0.6306, 0.6306], ["S", "16e", 0.384, 0.384, 0.384], ["S", "16e", 0.87, 0.87, 0.87]], "relaxed_in": "r²SCAN", "starting_structure": "a guess, made by putting other elements into another crystal's structure, and relaxing or resizing it with learned potentials", "slab": {"atoms": 84, "thickness_A": 17.1, "surface_cell": {"a": 7.06, "b": 12.0, "gamma": 90.0}}}, "values": {"mean_surface_energy_J_per_m2": null, "ionisation_energy_eV": null, "electron_affinity_eV": null}, "ground_state": {"method": "r²SCAN", "program": "dft", "energy_above_hull_meV_per_atom": 0, "magnetic_order": "antiferromagnetic"}, "notes_on_the_results": {"notes": ["The slab, or the cell that it's set against, may not have kept the crystal's state of spins and orbitals, since the slab has under a quarter of that cell's gap. So its figures are unreliable, and none is given as a value.", "The remaining notes are on the crystal's structure and ground state.", "In its magnetic order, a distortion strains the crystal by up to 2.0% and shifts atoms by up to 0.08 Å, which is averaged out in the structure that is given."], "on_the_method": {"known_error": "None applies, since it gives no value."}}, "run_times": {"this_property": ["The learned potential PET-OMat, first guess at the structure, which DFT may not use (28 atoms): 9 s on 4 vCPUs (Intel Xeon).", "The learned potential PET-OMat, screening and relaxations of candidate slabs, 7 runs: from 8 s (at most 96 atoms) to 4.8 min (at most 96 atoms, 5 faces) on 16 vCPUs, summing to 16 min.", "r²SCAN single point, 24 runs (spin-polarised): from 15 s (28 atoms, 4×4×4 k-mesh) to 20 min (168 atoms, 9 k-points, cell with vacuum) on 16 vCPUs, summing to 86 min.", "r²SCAN single point, 4 runs (spin-polarised, cell with vacuum): from 12 min to 34 min (both of those: 140 atoms, 30 k-points) on 32 vCPUs, summing to 1.7 h.", "r²SCAN relaxation in a fixed cell, 7 runs (spin-polarised, cell with vacuum): from 83 s (56 atoms, 24 k-points, 4 steps) to 9.6 min (84 atoms, 16 k-points, 5 steps) on 16 vCPUs, summing to 28 min.", "r²SCAN relaxation in a fixed cell (140 atoms, 16 k-points, spin-polarised, cell with vacuum, 9 steps): 11 min on 32 vCPUs (AMD EPYC).", "r²SCAN single point with band energies, 3 runs (spin-polarised): from 8 s (28 atoms, 48 k-points, bands at 1 k-point) to 8.5 min (84 atoms, 40 k-points, bands at 14 k-points, cell with vacuum) on 16 vCPUs, summing to 16 min.", "r²SCAN single point with band energies (28 atoms, 3×3×3 k-mesh, bands at 1 k-point, spin-polarised): 23 s on 4 vCPUs (Intel Xeon).", "r²SCAN single point with band energies (140 atoms, 30 k-points, bands at 14 k-points, spin-polarised, cell with vacuum): 17 min on 32 vCPUs (Intel Xeon).", "HSE06 single point with band energies (28 atoms, 3×3×3 k-mesh, bands at 5 k-points, spin-polarised): 61 s on 32 vCPUs (Intel Xeon).", "HSE06 single point, 2 runs (56 atoms, 6 k-points, spin-polarised, cell with vacuum): 5.9 to 13 min each on 16 vCPUs (AMD EPYC).", "HSE06 single point (84 atoms, 6 k-points, spin-polarised, cell with vacuum): 28 min on 32 vCPUs (Intel Xeon).", "Together these used 128 vCPU-hours.", "These runs were for 6 cuts of its faces together."]}}